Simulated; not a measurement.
{"material": "amorphous Si₈₇Ta₁₃ oxide", "family": "silicate, aluminate and oxynitride glasses", "design": {"Al": 0, "Mg": 0, "Sr": 0, "La": 0, "Y": 0, "Sc": 0, "Ta": 13, "Ti": 0, "nitrogen": 0}, "nominal_atomic_percent": {"Si": 28.39, "Ta": 4.24, "O": 67.37}, "method": "One small cell of this glass, which a learned potential quenched from the melt. r²SCAN in the DFT code relaxed the atoms without spin, in a cell whose volume the potential had set, and HSE06 was run on the result. A gap lies between a cell's highest filled and lowest empty levels at Γ, so tail and defect states count. The formation energy is from the elements' crystals and O₂ and N₂ molecules, with no correction. The quench is many orders of magnitude faster than any real melt's, and the glass has no hydrogen or pores, so a deposited film may be denser or lighter. This composition may crystallise or unmix when it is really melted.", "check_against_measurements": "None of these values has been checked against measurements.", "atoms_in_the_cell": {"O": 54, "Si": 22, "Ta": 4}, "shows_crystalline_order": false, "formation_energy_ev_per_atom": -2.928, "r2scan_gap_ev": 4.579, "hse06_gap_ev": 5.728, "relaxation": {"converged": true, "steps": 7, "energy_change_ev": -0.102, "largest_force_left_ev_per_angstrom": 0.021}, "structure_from_the_learned_potential": {"cubic_cell_side_angstrom": 10.736, "positions_angstrom": {"O": [[5.05, 8.037, 8.821], [4.72, 8.736, 3.128], [5.538, 5.91, 7.155], [2.485, 8.729, 4.355], [0.778, 0.974, 2.754], [1.747, 2.861, 0.812], [0.252, 8.755, 5.602], [6.124, 10.233, 9.29], [6.392, 5.666, 4.623], [3.473, 2.293, 6.662], [10.377, 2.621, 9.842], [9.075, 2.206, 7.398], [10.575, 5.526, 5.993], [8.115, 1.684, 4.817], [4.019, 4.192, 0.828], [8.848, 6.647, 4.414], [5.319, 5.7, 9.883], [4.259, 7.078, 5.16], [1.003, 4.956, 10.217], [1.025, 2.459, 7.723], [3.483, 2.417, 9.624], [0.681, 6.767, 3.858], [2.239, 2.69, 4.361], [0.628, 6.708, 8.132], [8.238, 2.654, 2.464], [7.048, 7.659, 2.876], [5.705, 8.705, 0.711], [3.096, 6.617, 0.293], [3.951, 0.065, 7.904], [9.882, 4.494, 8.177], [10.435, 10.378, 0.648], [9.555, 9.301, 8.732], [4.831, 9.518, 5.721], [9.456, 10.702, 6.22], [7.23, 8.893, 7.253], [8.916, 0.165, 2.769], [6.271, 0.858, 2.951], [5.144, 6.38, 1.784], [4.791, 2.482, 4.189], [7.534, 7.984, 9.682], [3.365, 0.484, 3.524], [4.045, 4.553, 5.432], [6.88, 0.813, 6.852], [0.237, 9.177, 2.953], [8.868, 6.898, 7.641], [0.988, 10.417, 7.664], [3.228, 6.215, 8.369], [10.023, 4.386, 3.726], [10.042, 4.06, 1.204], [1.781, 0.49, 9.786], [1.227, 0.454, 5.25], [1.257, 8.337, 10.059], [7.911, 5.209, 2.437], [4.186, 1.779, 1.496]], "Si": [[4.833, 6.434, 8.51], [0.432, 3.577, 0.179], [5.079, 5.776, 5.581], [4.689, 1.366, 3.002], [10.242, 5.819, 4.466], [8.343, 8.288, 8.282], [7.838, 1.297, 3.257], [6.115, 8.751, 9.902], [3.352, 2.76, 0.491], [7.505, 6.281, 3.598], [10.284, 2.928, 8.227], [4.417, 5.702, 0.527], [9.046, 4.043, 2.456], [5.639, 7.901, 2.118], [4.073, 8.576, 4.61], [1.894, 1.14, 3.936], [3.624, 3.011, 5.217], [10.135, 5.912, 7.477], [0.283, 10.268, 6.204], [10.439, 10.558, 2.282], [0.935, 8.348, 4.168], [8.395, 1.184, 6.33]], "Ta": [[2.636, 1.402, 8.237], [1.814, 6.523, 9.593], [0.416, 9.932, 9.658], [5.73, 10.154, 7.345]]}}, "structure_relaxed_by_dft": {"cubic_cell_side_angstrom": 10.736, "positions_angstrom": {"O": [[5.062, 8.053, 8.778], [4.724, 8.718, 3.112], [5.505, 5.912, 7.158], [2.497, 8.73, 4.35], [0.778, 0.98, 2.761], [1.743, 2.85, 0.8], [0.283, 8.749, 5.636], [6.127, 10.223, 9.276], [6.387, 5.645, 4.634], [3.457, 2.3, 6.624], [10.37, 2.62, 9.842], [9.082, 2.171, 7.415], [10.571, 5.518, 6.003], [8.096, 1.693, 4.83], [4.021, 4.174, 0.814], [8.838, 6.629, 4.424], [5.289, 5.734, 9.884], [4.271, 7.087, 5.154], [1.029, 4.941, 10.189], [1.027, 2.485, 7.731], [3.485, 2.417, 9.611], [0.683, 6.775, 3.886], [2.226, 2.698, 4.344], [0.551, 6.701, 8.179], [8.28, 2.645, 2.47], [7.044, 7.631, 2.877], [5.707, 8.655, 0.7], [3.078, 6.585, 0.294], [3.975, 0.094, 7.899], [9.847, 4.477, 8.181], [10.452, 10.349, 0.678], [9.592, 9.245, 8.732], [4.849, 9.525, 5.701], [9.467, 10.703, 6.18], [7.249, 8.914, 7.255], [8.918, 0.164, 2.793], [6.275, 0.883, 2.946], [5.143, 6.345, 1.802], [4.793, 2.544, 4.162], [7.538, 7.983, 9.672], [3.386, 0.516, 3.541], [3.999, 4.579, 5.434], [6.884, 0.8, 6.86], [0.225, 9.184, 3.002], [8.809, 6.87, 7.617], [0.974, 10.439, 7.681], [3.191, 6.263, 8.363], [10.041, 4.4, 3.722], [10.06, 4.077, 1.199], [1.779, 0.501, 9.77], [1.243, 0.428, 5.24], [1.336, 8.387, 10.062], [7.912, 5.187, 2.454], [4.184, 1.776, 1.491]], "Si": [[4.808, 6.448, 8.506], [0.436, 3.58, 0.161], [5.07, 5.774, 5.578], [4.696, 1.402, 3.005], [10.242, 5.823, 4.477], [8.354, 8.276, 8.278], [7.846, 1.308, 3.265], [6.121, 8.739, 9.89], [3.347, 2.748, 0.485], [7.497, 6.26, 3.607], [10.284, 2.921, 8.227], [4.401, 5.69, 0.531], [9.067, 4.047, 2.461], [5.643, 7.864, 2.11], [4.086, 8.583, 4.6], [1.9, 1.144, 3.941], [3.608, 3.034, 5.191], [10.088, 5.899, 7.478], [0.294, 10.27, 6.213], [10.443, 10.555, 2.306], [0.941, 8.349, 4.198], [8.403, 1.173, 6.331]], "Ta": [[2.65, 1.415, 8.208], [1.794, 6.554, 9.595], [0.431, 9.946, 9.675], [5.736, 10.143, 7.345]]}}, "run_times": ["a learned potential's quench at 7 K/ps in LAMMPS, 4 melts to a run, 4 runs (398 to 402 atoms): 3,020 to 3,561 s each on 4 vCPUs (AMD EPYC, Intel Xeon).", "a learned potential's quench of 6 small cells in LAMMPS (80 atoms): 198 s on 4 vCPUs (AMD EPYC).", "r²SCAN relaxation, 6 runs (79 to 83 atoms): 23 to 68 s each on 16 vCPUs (AMD EPYC, Intel Xeon).", "r²SCAN single point, 6 runs (79 to 83 atoms): 7 to 14 s each on 16 vCPUs (AMD EPYC, Intel Xeon).", "HSE06 single point, 6 runs (79 to 83 atoms): 13 to 46 s each on 16 vCPUs (AMD EPYC, Intel Xeon)."]}